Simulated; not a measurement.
{"formula": "Rb2ZrW3O12", "space_group": "C2", "property": "effective masses", "method": {"name": "r²SCAN without spin–orbit coupling or phonons, as the bare bands' conductivity masses, averaged over each edge's carriers at 300 K", "program": "The DFT code and BoltzTraP2 26.3.1"}, "notes": ["A carrier's mass is the harmonic mean over directions.", "The distance to the next band is the least at one k-point, among the states within 0.1 eV of the edge.", "Spin–orbit coupling on its heavy atoms can change the masses markedly.", "Coordinates of k are in the reciprocal axes of the conventional cell.", "The remaining notes are on the crystal's structure and ground state.", "In a wide-gap oxide of Ti, V, Nb, Ta, Mo or W, the gap in r²SCAN is typically 0 to 15% below the measured edge of absorption, by our tests."], "caution": "Some of these results are doubtful; see the notes after them.", "values": {"electron_mass_mₑ": 3.4, "electron_masses_by_direction_mₑ": {"at 18° from the normal to the ab plane": 2.2, "along b": 2.6, "at 18° from a": 26}, "electron_density_of_states_mass_mₑ": 4.7, "effective_density_of_conduction_states_at_300_K_per_cm3": 2.5e+20, "conduction_bottom_at": "zone-boundary point k = (1, 0, 0)", "distance_to_the_next_conduction_band_eV": 0.6, "hole_mass_mₑ": 3.2, "hole_masses_by_direction_mₑ": {"at 9° from a": 1.6, "along b": 5.8, "at 9° from the normal to the ab plane": 8.2}, "hole_density_of_states_mass_mₑ": 6.9, "effective_density_of_valence_states_at_300_K_per_cm3": 4.6e+20, "valence_top_at": "near k = (1.03, 0, −0.43)", "distance_to_the_next_valence_band_eV": 0.0}, "structure": {"cell": {"a": 12.691, "b": 7.503, "c": 7.368, "beta": 124.94}, "sites": [["Rb", "4c", 0.1373, 0, 0.3896], ["Zr", "2a", 0, 0.5759, 0], ["W", "2b", 0, 0.5309, 0.5], ["W", "4c", 0.2483, 0.7835, 0.9817], ["O", "4c", 0.065, 0.5782, 0.332], ["O", "4c", 0.1221, 0.3755, 0.6902], ["O", "4c", 0.1264, 0.7431, 0.6917], ["O", "4c", 0.1333, 0.3816, 0.0619], ["O", "4c", 0.135, 0.7705, 0.0674], ["O", "4c", 0.187, 0.064, 0.9371]], "relaxed_in": "r²SCAN", "starting_structure": "a guess, made by putting other elements into another crystal's structure, and relaxing or resizing it with learned potentials"}, "ground_state": {"method": "r²SCAN", "program": "dft", "energy_above_hull_meV_per_atom": 0, "magnetic_order": "none"}, "notes_on_the_results": {"on_the_method": {"known_error": "We have no test on bands as narrow as its electrons' and holes', whose masses depend strongly on the functional, and whose real carriers often hop as small polarons."}}, "run_times": {"this_property": ["r²SCAN single point with band energies, 5 runs (18 atoms, 3×3×3 k-mesh): from 22 s (bands at 57 k-points) to 75 s (bands at 320 k-points) on 16 vCPUs (Intel Xeon), summing to 3.7 min.", "r²SCAN single point with band energies (18 atoms, 3×3×3 k-mesh, bands at 1 k-point): 20 s on 4 vCPUs (Intel Xeon).", "BoltzTraP2, band interpolation and Boltzmann transport (18 atoms, 8 bands, 569 irreducible k-points): 9 s on 4 vCPUs (AMD EPYC).", "Together these used 61 vCPU-minutes."]}}